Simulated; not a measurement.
{"material": "I4/mcm Mo₂B(001) on F-43m GaP(100)", "family": "metals on semiconductors and insulators", "design": {"substrate": "GaP", "film": "Mo2B", "fit": 1}, "method": "One abrupt interface between two stoichiometric slabs in vacuum, at 0 K, with the film strained to the substrate. Indices are on the axes of each space group's standard setting. Each crystal was relaxed beforehand in r²SCAN+rVV10 in VASP. The learned potential PET-MAD ranked its faces and endings, and with D3 chose the arrangement, and but for magnetic metals and some other magnets set the film's thinning and inner displacements and each slab's far face, which DFT holds as they are. r²SCAN+rVV10 in our DFT code (PAW, 480 eV, dipole correction) relaxed up to 6 Å on each side of the interface, and the same atoms of each slab alone, for up to three pairs of endings. The values are those of the pair with the highest work of separation less the cost of its two cuts, which is the potential's less what the bare slabs gain in DFT. Band edges are those of the unstrained bulk crystals in HSE06, plus any spin–orbit shift from r²SCAN in VASP, lined up by the atoms' potentials in each slab's middle, and followed to the interface along any field there.", "check_against_measurements": {"summary": "The barriers were compared with published measurements on 249 pairs, whatever face was measured and with a pair's two barriers related by its measured gap, and were 0.45 eV off for electrons and 0.53 for holes (root mean square), with the largest misses on wide gaps. Their differences between two substrates under one metal beat predicting none, though for electrons only narrowly without the gaps of over 5 eV, but those between two metals on one substrate didn't: they were 0.44 eV off against 0.38, though 70% of those measured at 0.2 eV or more had the right sign. The works were compared with those of 62 pairs, mostly from liquid drops on ceramics or glass and then raised by 28% (the median by which the solid metals' calculated surface energies exceed their liquids' measured surface tensions), and were 0.76 J/m² too high on average, most of all on nitrides, SiC and diamond, and their differences were worse than predicting none (1.04 against 0.54 J/m²). The dipole is unchecked. Where two metals' barriers were calculated to differ by 0.65 eV or more, the measured difference was typically a third of that, so a ranking of metals is the calculation's, and may not hold in real contacts. The 25 electron barriers that were calculated at 0.6 eV or less, with 1.5 eV or more for holes, were 0.5 eV too low on average. About a fifth of the library was added after this comparison: most of its magnets, ordered alloys and semimetals, every crystal of over 24 atoms, and those with Pr, Nd or a noble gas. Eleven electron barriers with those metals, seven of them Cr's, were then 0.77 eV off, or 0.43 without Cr on BN, which was 2.2 eV too low. Three more were stopped unfinished.", "properties": {"electron barrier": {"bar": "missed, with an error in a change of substrate of 0.63 eV, against a bar of 0.40 and 1.31 for predicting no change", "least_change_taken_as_resolved": "0.65 eV"}, "hole barrier": {"bar": "missed, with an error in a change of substrate of 0.80 eV, against a bar of 0.40 and 1.71 for predicting no change", "least_change_taken_as_resolved": "0.8 eV"}}, "failed": {"a barrier's change between two metals on one substrate": "an error of 0.44 eV, against a bar of 0.40 and 0.38 for predicting no change", "work of separation": "an error in a change of 1.04 J/m², against a bar of 0.45 and 0.54 for predicting no change"}}, "known_limit": "Against measurements of liquid metals on crystals with a gap, this method's works of separation did worse than predicting no change. They are those of ideal, clean faces, and can be many times the measured ones, above all on diamond, SiC and nitrides. Our DFT code often warns that a k-mesh, which is shifted off Γ, lacks the crystal's symmetry. For 107 bulk crystals with that warning, the HSE06 gaps were within 0.1 eV of VASP's. Its effect on the slabs is untested.", "warnings": ["Nothing tests how far the two crystals would react in time, or whether this interface could be grown. Other faces, endings or oxygen contents can give very different values."], "caution": "Some of these results are doubtful; see the notes after them.", "substrate": {"formula": "GaP", "space_group": "F-43m", "lattice_lengths_A": [5.434, 5.434, 5.434], "face": "(100)", "cells_in_the_ending": 2, "outer_planes_before_relaxing": "P, Ga₂ at 1.4 Å, P₂ at 2.7 Å", "on_the_relaxed_bare_face": "each element's outermost atom lies at a depth of 0.0 Å for P and 1.7 Å for Ga", "hse06_gap_eV": 2.21, "r2scan_rvv10_gap_without_spin_orbit_coupling_eV": 1.79, "spin_orbit_coupling_included": true, "bare_ionisation_energy_eV": 6.7, "bare_electron_affinity_eV": 4.49}, "film": {"formula": "Mo2B", "space_group": "I4/mcm", "lattice_lengths_A": [5.533, 5.533, 4.753], "face": "(001)", "cells_in_the_ending": 1, "outer_planes_before_relaxing": "Mo₄, B₂ at 1.2 Å, Mo₄ at 2.4 Å", "on_the_relaxed_bare_face": "each element's outermost atom lies at a depth of 0.0 Å for Mo and 0.9 Å for B", "note": "The lattice lengths are the unstrained crystal's, and the bare levels the strained film's.", "bare_work_function_eV": 5.03}, "fit": "1 cell of Mo₂B(001) on 2 of GaP(100), with [100] along [001], in 29.5 Å² and 58 atoms; the film is strained by −1.8% and −1.8% in the plane and +1.5% along its normal", "values": {"electron_barrier_eV": 1.58, "hole_barrier_eV": 0.63, "work_of_separation_J_per_m2": 3.73, "shortest_distance_across_A": 2.42, "interface_dipole_eV": -1.04}, "standard_errors": {"work_of_separation_J_per_m2": 0.04, "electron_barrier_eV": 0.17, "hole_barrier_eV": 0.17, "interface_dipole_eV": 0.21, "shortest_distance_across_A": 0.06}, "definitions": {"electron_barrier_eV": "The substrate's conduction edge less the Fermi level.", "hole_barrier_eV": "The Fermi level less the substrate's valence edge.", "work_of_separation_J_per_m2": "The energy to part the interface into two relaxed slabs, with the film still strained.", "shortest_distance_across_A": "The shortest distance between an atom of the substrate and one of the film.", "interface_dipole_eV": "How far joining raises the film's levels against the substrate's, from where a common vacuum level puts them.", "standard_errors": "Rough allowances for tied endings, a field in a slab, charge in r²SCAN's bands or a semimetal's gap on the k-mesh. They aren't statistical, and leave out the method's own error."}, "search": ["the learned potential PET-MAD, with D3's dispersion, relaxed 48 placings of 6 pairs of endings, and has a work of separation of 3.55 J/m² for this one", "GaP(100) is made neutral by a partly filled outer plane, and ends, before relaxing and in 2 cells of its face, in P, Ga₂ at 1.4 Å, P₂ at 2.7 Å", "Mo₂B ends, before relaxing and in one cell of its face, in Mo₄, B₂ at 1.2 Å, Mo₄ at 2.4 Å"], "other_endings": ["in the same DFT with Mo₂B ending in B, Mo₄ at 1.2 Å, B₂ at 2.4 Å (the cut goes through a plane of B₂, and leaves it partly filled, with B), which ranks 0.03 J/m² behind: electron barrier 1.24 eV, hole barrier 0.97 eV, dipole −0.62 eV and work of separation 3.65 J/m², with a bare work function of 5.11 eV for Mo₂B and B–Ga nearest across (its joined cell's furthest atom, of P, moved 0.30 Å; less sure, for states deep in a bare slab's gap)", "in the same DFT with GaP ending in Ga, P₂ at 1.4 Å, Ga₂ at 2.7 Å, which ranks 0.50 J/m² behind: electron barrier 0.99 eV, hole barrier 1.22 eV, dipole +0.96 eV and work of separation 2.87 J/m², with a bare ionisation energy of 5.29 eV for GaP and Mo–P nearest across (its joined cell's furthest atom, of Ga, moved 1.36 Å; less sure, for a rearranged joined cell)", "another pair of endings ties with the first, in this ranking or in the potential's alone, so its values could have come first"], "bonding": "shortest distance across 2.42 Å (Mo–P, the film's atom first); contacts within 1.17 times their covalent radii and 0.7 Å of both atoms' shortest: Mo–P 13.5 per nm² at 2.42–2.61 Å, Mo–Ga 16.9 per nm² at 2.62–3.08 Å", "structure": {"cell_A": [[3.843, 3.843, 0.0], [-3.843, 3.843, 0.0], [0.0, 0.0, 44.8]], "symbols": "P Ga Ga P P Ga Ga P P Ga Ga P P Ga Ga P P Ga Ga P P Ga Ga P P Ga Ga P B B Mo Mo Mo Mo B B Mo Mo Mo Mo B B Mo Mo Mo Mo B B Mo Mo Mo Mo B B Mo Mo Mo Mo", "substrate_atoms": 28, "positions_from_the_learned_potential_A": [[-1.92, 3.83, 7.07], [-3.38, 3.84, 8.76], [-0.47, 3.84, 8.77], [-0.0, 5.76, 10.04], [0.0, 1.92, 10.04], [1.92, 1.95, 11.42], [1.92, 5.74, 11.42], [-1.92, 3.84, 12.77], [1.92, 3.84, 12.79], [-0.0, 0.0, 14.13], [0.0, 3.84, 14.13], [0.0, 5.76, 15.49], [0.0, 1.92, 15.49], [-1.92, 5.76, 16.85], [-1.92, 1.92, 16.85], [-1.92, 3.84, 18.21], [1.92, 3.84, 18.21], [-0.0, 0.0, 19.57], [0.0, 3.84, 19.57], [-0.02, 5.76, 20.95], [0.02, 1.92, 20.89], [1.88, 1.92, 22.32], [-1.88, 1.92, 22.23], [-1.98, 3.79, 23.62], [1.88, 3.9, 23.64], [-0.08, 7.36, 25.04], [-0.11, 4.16, 25.03], [0.86, 2.02, 25.92], [0.98, 6.05, 37.73], [0.98, 2.21, 37.71], [-0.95, 5.44, 37.0], [-0.94, 2.82, 37.0], [1.59, 4.12, 37.0], [-3.48, 4.13, 37.0], [0.98, 2.21, 35.78], [0.98, 6.05, 35.88], [-0.99, 1.61, 34.62], [-0.9, 6.65, 34.62], [-2.27, 4.08, 34.62], [0.37, 4.17, 34.62], [0.98, 6.05, 33.22], [0.98, 2.21, 33.56], [-1.01, 5.43, 32.2], [-0.88, 2.83, 32.21], [1.6, 4.06, 32.2], [0.35, 0.35, 32.2], [0.97, 2.21, 30.79], [0.98, 6.05, 31.18], [-1.01, 1.59, 29.81], [-0.88, 6.65, 29.8], [-2.24, 4.06, 29.82], [0.36, 4.2, 29.78], [0.96, 6.04, 28.44], [0.99, 2.2, 28.79], [-0.98, 5.51, 27.3], [-0.92, 2.79, 27.48], [1.5, 4.06, 27.44], [0.31, 0.33, 27.53]], "relaxed_positions_A": [[-1.92, 3.83, 7.07], [-3.38, 3.84, 8.76], [-0.47, 3.84, 8.77], [-0.0, 5.76, 10.04], [0.0, 1.92, 10.04], [1.92, 1.95, 11.42], [1.92, 5.74, 11.42], [-1.92, 3.84, 12.77], [1.92, 3.84, 12.79], [0.0, 0.0, 14.13], [0.0, 3.84, 14.13], [0.0, 5.76, 15.49], [0.0, 1.92, 15.49], [-1.92, 5.76, 16.85], [-1.92, 1.92, 16.85], [-1.92, 3.84, 18.21], [1.92, 3.84, 18.21], [0.0, 0.0, 19.57], [0.0, 3.84, 19.57], [-0.01, 5.77, 20.94], [0.03, 1.92, 20.89], [1.89, 1.92, 22.32], [-1.87, 1.93, 22.23], [-1.96, 3.79, 23.64], [1.88, 3.9, 23.64], [-0.07, 7.37, 25.04], [-0.07, 4.17, 25.04], [0.85, 2.03, 25.92], [0.96, 6.04, 37.76], [0.96, 2.2, 37.74], [-0.96, 5.43, 37.03], [-0.95, 2.81, 37.03], [1.58, 4.12, 37.03], [-3.49, 4.13, 37.03], [0.96, 2.2, 35.81], [0.97, 6.04, 35.91], [-1.0, 1.6, 34.65], [-0.91, 6.64, 34.65], [-2.28, 4.08, 34.65], [0.36, 4.17, 34.65], [0.96, 6.04, 33.26], [0.96, 2.2, 33.6], [-1.02, 5.43, 32.25], [-0.9, 2.82, 32.25], [1.57, 4.06, 32.25], [0.35, 0.33, 32.23], [0.97, 2.22, 30.88], [0.96, 6.03, 31.21], [-1.01, 1.58, 29.84], [-0.89, 6.64, 29.82], [-2.25, 4.07, 29.86], [0.36, 4.18, 29.8], [0.96, 6.03, 28.48], [0.99, 2.18, 28.8], [-0.99, 5.5, 27.32], [-0.92, 2.79, 27.52], [1.5, 4.03, 27.46], [0.32, 0.32, 27.55]], "largest_force_eV_per_A": 0.025}, "notes_on_the_results": {"warnings": ["The slab of GaP carries a field, by which its levels are put 0.26 eV higher at the interface than in its middle. The values are less sure for that.", "Alone, the slab of GaP has states deep in its gap, as a face that isn't fully reconstructed does. Its bare levels, the dipole and the work may therefore be far from a real surface's, and so may the line-up where the crystals hardly bond."]}, "run_times": ["structure search with the learned potential PET-MAD and D3 (58 atoms): 237 s on 16 vCPUs (AMD EPYC).", "r²SCAN+rVV10 potentials and edges of a bulk crystal in our DFT code (2 atoms): 3 s on 16 vCPUs (AMD EPYC).", "HSE06 band edges of a bulk crystal in our DFT code (2 atoms): 8 s on 16 vCPUs (Intel Xeon).", "r²SCAN+rVV10 relaxation of a slab in our DFT code, 7 runs (28 to 58 atoms): 24 to 180 s each on 16 vCPUs (AMD EPYC).", "r²SCAN+rVV10 single point of a slab in our DFT code, 7 runs (28 to 58 atoms): 22 to 101 s each on 16 vCPUs (AMD EPYC)."]}